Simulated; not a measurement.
{"formula": "Cs2RaZn3F12", "space_group": "R-3m", "property": "magnetic ground state among collinear orders", "method": {"name": "r²SCAN", "program": "dft", "known_error": "On oxides and halides that come out as metals without a U in our tests, it told rightly whether a magnet has a net moment or is an antiferromagnet in 25 of 44, and gave moments to 32 of 38 that have no magnetic order."}, "notes": ["The moments are spins alone, and a site's is that within a sphere whose radius is about 0.4 of its atom's shortest bond.", "A label such as F1 counts that element's sites, in the structure's order.", "The values with spin–orbit coupling rest on a further run, with no atom moved and the spins started along c. All the others leave it out.", "Nearly all the compounds of Ra from which the hull is built are copies of like elements' compounds, so a missing competing phase is likelier than usual.", "Without a U, r²SCAN can turn an insulating oxide or halide with moments into a metal.", "r²SCAN can give a metal moments that are too large, or that the real one lacks, and can choose the wrong order."], "caution": "Some of these results are doubtful; see the notes after them.", "values": {"magnetic_order": "ferromagnetic", "kind_of_order_is_decided_in_this_method": false, "net_moment_μB_per_formula_unit": 2.0, "magnetisation_T": 0.078, "site_moments_μB": {"Zn": 0.22, "F1": 0.09, "F2": 0.13}, "spin_polarisation_at_fermi_level_percent": -100, "whole_band_gap_of_the_insulating_spin_eV": 6.69, "with_spin_orbit": {"sizes_of_spin_moments_μB": {"Zn": 0.22}, "net_spin_moment_μB_per_formula_unit": 1.99}, "without_it_on_the_same_k_points": {"sizes_of_spin_moments_μB": {"Zn": 0.22}, "net_spin_moment_μB_per_formula_unit": 2.0}, "list_of_orders": [{"order": "parallel spins", "energy_meV_per_magnetic_atom": 0}, {"order": "spins opposed in none of the Zn–Zn pairs at 3.80 Å and all at 6.35 Å", "energy_meV_per_magnetic_atom": 0.6}, {"order": "spins opposed in 1/3 of the Zn–Zn pairs at 3.80 Å and 1/3 at 6.35 Å", "energy_meV_per_magnetic_atom": 17.7}, {"order": "spins opposed in 1/3 of the Zn–Zn pairs at 3.80 Å and 1/6 at 6.35 Å", "energy_meV_per_magnetic_atom": 18.0}]}, "structure": {"cell": {"a": 7.608, "c": 17.886}, "sites": [["Cs", "6c", 0, 0, 0.3933], ["Ra", "3a", 0, 0, 0], ["Zn", "9d", 0.5, 0, 0.5], ["F", "18h", 0.1243, 0.8757, 0.1467], ["F", "18h", 0.1434, 0.8566, 0.7302]], "relaxed_in": "r²SCAN", "starting_structure": "a guess, made by putting other elements into another crystal's structure, with its cell estimated from like compounds, by learned potentials and a fit to DFT's volumes"}, "ground_state": {"method": "r²SCAN", "program": "dft", "energy_above_hull_meV_per_atom": 11}, "notes_on_the_results": {"notes": ["By their coarse meshes of k-points, the list's energies can be several meV off.", "The polarisation is averaged over about 0.1 eV, and is negative since it favours the minority spin.", "The magnetic order is undecided, since the lowest states are too close to rank with confidence. One of them has opposed spins and no net moment, and the values are for another. The pairs that F bridges at over 140° are Zn–F–Zn at 3.80 Å (142°).", "This is the lowest state found from nine collinear starts. The list's distances and energies, per Zn, are from rougher runs with fewer k-points, on the structure relaxed from parallel spins. With the full k-points, and relaxed only where that promised a gain, the best other state lies 0.5 meV per Zn higher. The list leaves out further states, from +37 up.", "The ground state's Fermi level lies about 0.3 eV below a gap of about 6.0 eV, with 2 holes between them for every 18 atoms. It is a half-metal, with its gap in the majority spin."]}}